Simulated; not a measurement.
{"material": "Fm-3m LuS(100) on Fm-3m GeTe(100)", "family": "metals on semiconductors and insulators", "design": {"substrate": "GeTe Fm-3m", "film": "LuS", "fit": 1}, "method": "One abrupt interface between two stoichiometric slabs in vacuum, at 0 K, with the film strained to the substrate. Indices are on the axes of each space group's standard setting. Each crystal was relaxed beforehand in r²SCAN+rVV10 in VASP. The learned potential PET-MAD ranked its faces and endings, and with D3 chose the arrangement, and but for magnetic metals and some other magnets set the film's thinning and inner displacements and each slab's far face, which DFT holds as they are. r²SCAN+rVV10 in our DFT code (PAW, 480 eV, dipole correction) relaxed up to 6 Å on each side of the interface, and the same atoms of each slab alone, for up to three pairs of endings. The values are those of the pair with the highest work of separation less the cost of its two cuts, which is the potential's less what the bare slabs gain in DFT. Band edges are those of the unstrained bulk crystals in HSE06, plus any spin–orbit shift from r²SCAN in VASP, lined up by the atoms' potentials in each slab's middle, and followed to the interface along any field there.", "check_against_measurements": {"summary": "The barriers were compared with published measurements on 249 pairs, whatever face was measured and with a pair's two barriers related by its measured gap, and were 0.45 eV off for electrons and 0.53 for holes (root mean square), with the largest misses on wide gaps. Their differences between two substrates under one metal beat predicting none, though for electrons only narrowly without the gaps of over 5 eV, but those between two metals on one substrate didn't: they were 0.44 eV off against 0.38, though 70% of those measured at 0.2 eV or more had the right sign. The works were compared with those of 62 pairs, mostly from liquid drops on ceramics or glass and then raised by 28% (the median by which the solid metals' calculated surface energies exceed their liquids' measured surface tensions), and were 0.76 J/m² too high on average, most of all on nitrides, SiC and diamond, and their differences were worse than predicting none (1.04 against 0.54 J/m²). The dipole is unchecked. Where two metals' barriers were calculated to differ by 0.65 eV or more, the measured difference was typically a third of that, so a ranking of metals is the calculation's, and may not hold in real contacts. The 25 electron barriers that were calculated at 0.6 eV or less, with 1.5 eV or more for holes, were 0.5 eV too low on average. About a fifth of the library was added after this comparison: most of its magnets, ordered alloys and semimetals, every crystal of over 24 atoms, and those with Pr, Nd or a noble gas. Eleven electron barriers with those metals, seven of them Cr's, were then 0.77 eV off, or 0.43 without Cr on BN, which was 2.2 eV too low. Three more were stopped unfinished.", "properties": {"electron barrier": {"bar": "missed, with an error in a change of substrate of 0.63 eV, against a bar of 0.40 and 1.31 for predicting no change", "least_change_taken_as_resolved": "0.65 eV"}, "hole barrier": {"bar": "missed, with an error in a change of substrate of 0.80 eV, against a bar of 0.40 and 1.71 for predicting no change", "least_change_taken_as_resolved": "0.8 eV"}}, "failed": {"a barrier's change between two metals on one substrate": "an error of 0.44 eV, against a bar of 0.40 and 0.38 for predicting no change", "work of separation": "an error in a change of 1.04 J/m², against a bar of 0.45 and 0.54 for predicting no change"}}, "known_limit": "Against measurements of liquid metals on crystals with a gap, this method's works of separation did worse than predicting no change. They are those of ideal, clean faces, and can be many times the measured ones, above all on diamond, SiC and nitrides. Where our DFT code holds a lanthanide's 4f shell in the core, it uses pslibrary's PAW files with an added f projector. That projector was set by agreement with VASP, so a repeat in VASP isn't wholly independent. Our DFT code often warns that a k-mesh, which is shifted off Γ, lacks the crystal's symmetry. For 107 bulk crystals with that warning, the HSE06 gaps were within 0.1 eV of VASP's. Its effect on the slabs is untested.", "warnings": ["Spin–orbit coupling may close or invert GeTe's gap, which these edges don't allow for, so they may be out by a few tenths of an eV.", "The 4f electrons of Lu are held in the core, as for a trivalent atom, by pslibrary's PAW files with an added f projector that was set by agreement with VASP.", "Nothing tests how far the two crystals would react in time, or whether this interface could be grown. Other faces, endings or oxygen contents can give very different values."], "caution": "Some of these results are doubtful; see the notes after them.", "substrate": {"formula": "GeTe", "space_group": "Fm-3m", "lattice_lengths_A": [5.945, 5.945, 5.945], "face": "(100)", "cells_in_the_ending": 1, "outer_planes_before_relaxing": "GeTe, GeTe at 3.0 Å", "on_the_relaxed_bare_face": "each element's outermost atom lies at a depth of 0.0 Å for Te and 0.2 Å for Ge", "hse06_gap_eV": 0.28, "r2scan_rvv10_gap_without_spin_orbit_coupling_eV": 0.12, "spin_orbit_coupling_included": true, "bare_ionisation_energy_eV": 4.28, "bare_electron_affinity_eV": 4.0}, "film": {"formula": "LuS", "space_group": "Fm-3m", "lattice_lengths_A": [5.339, 5.339, 5.339], "face": "(100)", "cells_in_the_ending": 1, "outer_planes_before_relaxing": "LuS, LuS at 2.7 Å", "on_the_relaxed_bare_face": "each element's outermost atom lies at a depth of 0.0 Å for S and 0.4 Å for Lu", "note": "The lattice lengths are the unstrained crystal's, and the bare levels the strained film's.", "bare_work_function_eV": 2.39}, "fit": "5 cells of LuS(100) on 4 of GeTe(100), with [031] along [011], in 70.7 Å² and 114 atoms; the film is strained by −0.4% and −0.4% in the plane and +0.3% along its normal", "values": {"electron_barrier_eV": -0.04, "hole_barrier_eV": 0.32, "work_of_separation_J_per_m2": 1.03, "shortest_distance_across_A": 2.9, "interface_dipole_eV": -1.57}, "standard_errors": {"electron_barrier_eV": 0.2, "hole_barrier_eV": 0.2, "interface_dipole_eV": 0.2}, "definitions": {"electron_barrier_eV": "The substrate's conduction edge less the Fermi level.", "hole_barrier_eV": "The Fermi level less the substrate's valence edge.", "work_of_separation_J_per_m2": "The energy to part the interface into two relaxed slabs, with the film still strained.", "shortest_distance_across_A": "The shortest distance between an atom of the substrate and one of the film.", "interface_dipole_eV": "How far joining raises the film's levels against the substrate's, from where a common vacuum level puts them.", "standard_errors": "Rough allowances for tied endings, a field in a slab, charge in r²SCAN's bands or a semimetal's gap on the k-mesh. They aren't statistical, and leave out the method's own error."}, "search": ["the learned potential PET-MAD, with D3's dispersion, relaxed 32 placings, and has a work of separation of 1.09 J/m² for this one", "GeTe ends, before relaxing and in one cell of its face, in GeTe, GeTe at 3.0 Å", "LuS ends, before relaxing and in one cell of its face, in LuS, LuS at 2.7 Å"], "other_endings": [], "bonding": "shortest distance across 2.90 Å (Lu–Ge, the film's atom first); contacts within 1.17 times their covalent radii and 0.7 Å of both atoms' shortest: Lu–Ge 7.1 per nm² at 2.90–3.13 Å, Lu–Te 8.5 per nm² at 2.99–3.38 Å", "structure": {"cell_A": [[8.407, 0.0, 0.0], [0.0, 8.407, 0.0], [0.0, 0.0, 48.0]], "symbols": "Ge Te Ge Te Ge Te Ge Te Ge Te Ge Te Ge Te Ge Te Ge Te Ge Te Ge Te Ge Te Ge Te Ge Te Ge Te Ge Te Ge Te Ge Te Ge Te Ge Te Ge Te Ge Te Ge Te Ge Te Ge Te Ge Te Ge Te Ge Te Ge Te Ge Te Ge Te Ge Te Lu S Lu S Lu S Lu S Lu S Lu S Lu S Lu S Lu S Lu S Lu S Lu S Lu S Lu S Lu S Lu S Lu S Lu S Lu S Lu S Lu S Lu S Lu S Lu S Lu S", "substrate_atoms": 64, "positions_from_the_learned_potential_A": [[2.1, 2.27, 6.81], [0.0, 8.29, 6.64], [8.4, 0.09, 9.47], [2.1, 2.0, 9.59], [2.1, 2.1, 12.61], [0.0, 0.0, 12.61], [0.0, 0.0, 15.59], [2.1, 2.1, 15.59], [2.1, 2.1, 18.56], [0.0, 0.0, 18.56], [0.0, 0.0, 21.53], [2.1, 2.1, 21.53], [2.01, 2.11, 24.38], [0.06, 8.38, 24.56], [0.06, 8.25, 27.47], [2.17, 2.12, 27.47], [2.1, 6.47, 6.81], [0.0, 4.08, 6.64], [8.4, 4.3, 9.47], [2.1, 6.2, 9.59], [2.1, 6.31, 12.61], [0.0, 4.2, 12.61], [0.0, 4.2, 15.59], [2.1, 6.31, 15.59], [2.1, 6.31, 18.56], [0.0, 4.2, 18.56], [0.0, 4.2, 21.53], [2.1, 6.31, 21.53], [2.06, 6.34, 24.37], [0.06, 4.21, 24.55], [8.4, 4.29, 27.48], [2.26, 6.31, 27.5], [6.31, 2.27, 6.81], [4.2, 8.29, 6.64], [4.2, 0.09, 9.47], [6.31, 2.0, 9.59], [6.31, 2.1, 12.61], [4.2, 0.0, 12.61], [4.2, 0.0, 15.59], [6.31, 2.1, 15.59], [6.31, 2.1, 18.56], [4.2, 0.0, 18.56], [4.2, 0.0, 21.53], [6.31, 2.1, 21.53], [6.32, 2.14, 24.38], [4.27, 0.0, 24.59], [4.25, 0.22, 27.35], [6.52, 2.04, 27.42], [6.31, 6.47, 6.81], [4.2, 4.08, 6.64], [4.2, 4.3, 9.47], [6.31, 6.2, 9.59], [6.31, 6.31, 12.61], [4.2, 4.2, 12.61], [4.2, 4.2, 15.59], [6.31, 6.31, 15.59], [6.31, 6.31, 18.56], [4.2, 4.2, 18.56], [4.2, 4.2, 21.53], [6.31, 6.31, 21.53], [6.23, 6.29, 24.46], [4.28, 4.17, 24.56], [4.13, 4.15, 27.32], [6.3, 6.29, 27.35], [0.91, 5.64, 41.03], [0.07, 3.12, 41.36], [0.06, 3.12, 38.54], [0.9, 5.64, 38.47], [0.9, 5.64, 35.84], [0.06, 3.12, 35.84], [0.06, 3.12, 33.2], [0.91, 5.64, 33.06], [0.92, 5.63, 30.19], [0.03, 3.11, 30.54], [2.59, 2.27, 41.03], [1.75, 8.16, 41.36], [1.75, 8.16, 38.54], [2.59, 2.28, 38.47], [2.59, 2.28, 35.84], [1.75, 8.16, 35.84], [1.74, 8.16, 33.2], [2.59, 2.28, 33.13], [2.57, 2.27, 30.44], [1.76, 8.16, 30.55], [5.95, 3.96, 41.03], [5.11, 1.43, 41.36], [5.11, 1.44, 38.54], [5.95, 3.96, 38.47], [5.95, 3.96, 35.84], [5.11, 1.44, 35.84], [5.11, 1.43, 33.19], [5.95, 3.95, 33.09], [5.99, 3.99, 29.69], [5.08, 1.44, 30.53], [7.63, 0.59, 41.03], [6.79, 6.48, 41.36], [6.79, 6.48, 38.54], [7.63, 0.6, 38.47], [7.63, 0.6, 35.84], [6.79, 6.48, 35.84], [6.79, 6.47, 33.22], [7.62, 0.6, 33.06], [7.6, 0.61, 30.2], [6.78, 6.46, 30.61], [4.27, 7.32, 41.03], [3.43, 4.8, 41.36], [3.43, 4.8, 38.54], [4.27, 7.32, 38.47], [4.27, 7.32, 35.84], [3.43, 4.8, 35.84], [3.44, 4.8, 33.19], [4.27, 7.32, 33.05], [4.25, 7.28, 29.95], [3.49, 4.77, 30.52]], "relaxed_positions_A": [[2.1, 2.27, 6.81], [0.0, 8.29, 6.64], [8.4, 0.09, 9.47], [2.1, 2.0, 9.59], [2.1, 2.1, 12.61], [0.0, 0.0, 12.61], [0.0, 0.0, 15.59], [2.1, 2.1, 15.59], [2.1, 2.1, 18.56], [0.0, 0.0, 18.56], [0.0, 0.0, 21.53], [2.1, 2.1, 21.53], [1.88, 2.13, 24.36], [0.01, 8.43, 24.42], [-0.2, 8.3, 27.84], [2.13, 2.2, 27.6], [2.1, 6.47, 6.81], [0.0, 4.08, 6.64], [8.4, 4.3, 9.47], [2.1, 6.2, 9.59], [2.1, 6.31, 12.61], [0.0, 4.2, 12.61], [0.0, 4.2, 15.59], [2.1, 6.31, 15.59], [2.1, 6.31, 18.56], [0.0, 4.2, 18.56], [0.0, 4.2, 21.53], [2.1, 6.31, 21.53], [1.99, 6.43, 24.39], [0.01, 4.23, 24.39], [8.31, 4.49, 27.7], [2.16, 6.34, 27.59], [6.31, 2.27, 6.81], [4.2, 8.29, 6.64], [4.2, 0.09, 9.47], [6.31, 2.0, 9.59], [6.31, 2.1, 12.61], [4.2, 0.0, 12.61], [4.2, 0.0, 15.59], [6.31, 2.1, 15.59], [6.31, 2.1, 18.56], [4.2, 0.0, 18.56], [4.2, 0.0, 21.53], [6.31, 2.1, 21.53], [6.32, 2.26, 24.44], [4.21, 0.03, 24.64], [4.2, 0.45, 27.36], [6.49, 2.1, 27.4], [6.31, 6.47, 6.81], [4.2, 4.08, 6.64], [4.2, 4.3, 9.47], [6.31, 6.2, 9.59], [6.31, 6.31, 12.61], [4.2, 4.2, 12.61], [4.2, 4.2, 15.59], [6.31, 6.31, 15.59], [6.31, 6.31, 18.56], [4.2, 4.2, 18.56], [4.2, 4.2, 21.53], [6.31, 6.31, 21.53], [6.16, 6.35, 24.47], [4.23, 4.22, 24.61], [3.96, 4.21, 27.38], [6.33, 6.38, 27.39], [0.93, 5.53, 41.22], [0.09, 3.01, 41.55], [0.08, 3.01, 38.72], [0.92, 5.54, 38.65], [0.92, 5.54, 36.02], [0.08, 3.01, 36.02], [0.11, 3.01, 33.33], [0.93, 5.55, 33.24], [0.9, 5.56, 30.34], [0.02, 3.02, 30.71], [2.61, 2.17, 41.22], [1.77, 8.06, 41.55], [1.76, 8.06, 38.72], [2.6, 2.17, 38.65], [2.6, 2.17, 36.02], [1.76, 8.06, 36.02], [1.77, 8.1, 33.33], [2.61, 2.19, 33.33], [2.58, 2.19, 30.66], [1.84, 8.06, 30.71], [5.97, 3.85, 41.22], [5.13, 1.33, 41.55], [5.13, 1.33, 38.72], [5.97, 3.85, 38.65], [5.97, 3.85, 36.02], [5.13, 1.33, 36.02], [5.1, 1.34, 33.3], [5.97, 3.85, 33.31], [6.03, 3.94, 29.71], [5.11, 1.33, 30.63], [7.65, 0.49, 41.22], [6.81, 6.37, 41.55], [6.81, 6.37, 38.72], [7.65, 0.49, 38.65], [7.65, 0.49, 36.02], [6.81, 6.38, 36.02], [6.81, 6.38, 33.35], [7.64, 0.49, 33.32], [7.65, 0.5, 30.62], [6.73, 6.37, 30.76], [4.29, 7.21, 41.22], [3.45, 4.69, 41.55], [3.45, 4.69, 38.72], [4.28, 7.22, 38.65], [4.29, 7.22, 36.02], [3.44, 4.7, 36.02], [3.44, 4.68, 33.31], [4.28, 7.22, 33.31], [4.29, 7.2, 29.75], [3.52, 4.73, 30.64]], "largest_force_eV_per_A": 0.05}, "notes_on_the_results": {"warnings": ["The Fermi level has reached r²SCAN's own conduction band, whose carriers hold it back, so the barriers are less sure. The edges are read just behind the relaxed atoms.", "A negative barrier's size isn't reliable, since the edges were corrected after the charge had settled, and the k-mesh misses the band's extremum. It means that there is little or no barrier, and that the other is about the gap."]}, "run_times": ["structure search with the learned potential PET-MAD and D3 (114 atoms): 186 s on 16 vCPUs (AMD EPYC).", "r²SCAN+rVV10 potentials and edges of a bulk crystal in our DFT code (2 atoms): 3 s on 16 vCPUs (AMD EPYC).", "HSE06 band edges of a bulk crystal in our DFT code (2 atoms): 5 s on 16 vCPUs (AMD EPYC).", "r²SCAN+rVV10 relaxation of a slab in our DFT code, 2 runs (50 to 114 atoms): 152 to 1,252 s each on 16 vCPUs (Intel Xeon).", "r²SCAN+rVV10 single point of a slab in our DFT code, 2 runs (50 to 114 atoms): 129 to 1,956 s each on 16 vCPUs (Intel Xeon).", "r²SCAN+rVV10 relaxation of a slab in our DFT code (64 atoms): 82 s on 16 vCPUs (Intel Xeon).", "r²SCAN+rVV10 single point of a slab in our DFT code (64 atoms): 109 s on 16 vCPUs (Intel Xeon)."]}